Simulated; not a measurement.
{"series": "Local modes of an atom on a site of O in rutile SnO₂", "what_changes": "the atom, with its charge", "about": "These values are gathered from the members' own records, and the series may have further members that aren't given here. A pair of members is compared in the methods that have both. The methods disagree on it if two put it in opposite orders, each by more than any stated margin, and it's otherwise too close to tell if one is within that margin. Signs are counted likewise. A percentage is null where the mean size is within the margin. Agreement between methods doesn't show that they're right.", "quantities": [{"quantity": "the harmonic wavenumber of the highest local vibrational mode of the defect's light atoms and their neighbours, in cm⁻¹", "methods_and_checks": ["Plane-wave PAW DFT in VASP, by finite displacements, in cells of 64 to 224 sites. Each method relaxes the defect itself, on one fixed lattice. A mode counts as local only outside the host's phonon bands, so a defect with none may still vibrate faster than one whose mode lies in a gap between them. Another method's value is for the mode that is highest in r²SCAN, though it may not be that method's own highest. It's r²SCAN's value times their ratio, which may be from a smaller cell or fewer k-points. A small v is a vacancy. For modes of heavier atoms, r²SCAN passed a check against 45 measured lines in semiconductors, with none in an oxide. It found no mode for one. Its harmonic values of the rest were 2.0% off on average and 9% at worst, and its changes between defects in one host were 8% off, with the right sign in 269 of the 270 that were over 3%. HSE06 was about 2% off, and PBEsol and RPBE 3 to 4% too low."], "members": [{"member": "C_O(+2)", "note": "In r²SCAN it lies 79% above the host's phonon bands. The light atom with the largest share is C (65%), which is nearest to O at 1.27 Å and O at 1.31 Å.", "r²SCAN": 1389.0, "HSE06": 1451.0, "PBEsol": 1376.0, "RPBE": 1362.0}, {"member": "C_O(-1)", "note": "In r²SCAN it lies 17% above the host's phonon bands. The light atom with the largest share is C (90%), which is nearest to Sn at 2.06 Å and Sn at 2.08 Å.", "r²SCAN": 908.0, "HSE06": 907.0, "PBEsol": 881.0, "RPBE": 903.0}, {"member": "N_O(-1)", "note": "In r²SCAN it lies 14% above the host's phonon bands. The light atom with the largest share is N (85%), which is nearest to Sn at 2.00 Å and Sn at 2.01 Å.", "r²SCAN": 882.0, "HSE06": 883.0, "PBEsol": 856.0, "RPBE": 869.0}], "agreement": {"margin": 10.0, "all methods": {"on_each_member's_sign": {"agree": 3, "disagree": 0}, "on_each_pair's_order": {"agree": 3, "disagree": 0}}, "HSE06 against r²SCAN": {"on_each_member's_sign": {"agree": 3, "disagree": 0}, "on_each_pair's_order": {"agree": 3, "disagree": 0}, "mean_difference": 20.7, "mean_absolute_difference_as_percent_of_the_mean_size": 2.0, "mean_absolute_difference_in_changes_between_members_as_percent_of_their_mean_size": 12.4}, "PBEsol against r²SCAN": {"on_each_member's_sign": {"agree": 3, "disagree": 0}, "on_each_pair's_order": {"agree": 3, "disagree": 0}, "mean_difference": -22.0, "mean_absolute_difference_as_percent_of_the_mean_size": 2.1, "mean_absolute_difference_in_changes_between_members_as_percent_of_their_mean_size": 2.8}, "RPBE against r²SCAN": {"on_each_member's_sign": {"agree": 3, "disagree": 0}, "on_each_pair's_order": {"agree": 3, "disagree": 0}, "mean_difference": -15.0, "mean_absolute_difference_as_percent_of_the_mean_size": 1.4, "mean_absolute_difference_in_changes_between_members_as_percent_of_their_mean_size": 4.3}}}]}